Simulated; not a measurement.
{"material": "P4/mmm TiAlN₂(001) [rock salt (100)] on P-4m2 CdZnTe₂(001) [zincblende (100)]", "family": "metals on semiconductors and insulators", "design": {"substrate": "CdZnTe2", "film": "TiAlN2", "fit": 1}, "method": "One abrupt interface between two stoichiometric slabs in vacuum, at 0 K, with the film strained to the substrate. Indices are on the axes of each space group's standard setting. Each crystal was relaxed beforehand in r²SCAN+rVV10 in VASP. The learned potential PET-MAD ranked its faces and endings, and with D3 chose the arrangement, and but for magnetic metals and some other magnets set the film's thinning and inner displacements and each slab's far face, which DFT holds as they are. r²SCAN+rVV10 in our DFT code (PAW, 480 eV, dipole correction) relaxed up to 6 Å on each side of the interface, and the same atoms of each slab alone, for up to three pairs of endings. The values are those of the pair with the highest work of separation less the cost of its two cuts, which is the potential's less what the bare slabs gain in DFT. Band edges are those of the unstrained bulk crystals in HSE06, plus any spin–orbit shift from r²SCAN in VASP, lined up by the atoms' potentials in each slab's middle, and followed to the interface along any field there.", "check_against_measurements": {"summary": "The barriers were compared with published measurements on 249 pairs, whatever face was measured and with a pair's two barriers related by its measured gap, and were 0.45 eV off for electrons and 0.53 for holes (root mean square), with the largest misses on wide gaps. Their differences between two substrates under one metal beat predicting none, though for electrons only narrowly without the gaps of over 5 eV, but those between two metals on one substrate didn't: they were 0.44 eV off against 0.38, though 70% of those measured at 0.2 eV or more had the right sign. The works were compared with those of 62 pairs, mostly from liquid drops on ceramics or glass and then raised by 28% (the median by which the solid metals' calculated surface energies exceed their liquids' measured surface tensions), and were 0.76 J/m² too high on average, most of all on nitrides, SiC and diamond, and their differences were worse than predicting none (1.04 against 0.54 J/m²). The dipole is unchecked. Where two metals' barriers were calculated to differ by 0.65 eV or more, the measured difference was typically a third of that, so a ranking of metals is the calculation's, and may not hold in real contacts. The 25 electron barriers that were calculated at 0.6 eV or less, with 1.5 eV or more for holes, were 0.5 eV too low on average. About a fifth of the library was added after this comparison: most of its magnets, ordered alloys and semimetals, every crystal of over 24 atoms, and those with Pr, Nd or a noble gas. Eleven electron barriers with those metals, seven of them Cr's, were then 0.77 eV off, or 0.43 without Cr on BN, which was 2.2 eV too low. Three more were stopped unfinished.", "properties": {"electron barrier": {"bar": "missed, with an error in a change of substrate of 0.63 eV, against a bar of 0.40 and 1.31 for predicting no change", "least_change_taken_as_resolved": "0.65 eV"}, "hole barrier": {"bar": "missed, with an error in a change of substrate of 0.80 eV, against a bar of 0.40 and 1.71 for predicting no change", "least_change_taken_as_resolved": "0.8 eV"}}, "failed": {"a barrier's change between two metals on one substrate": "an error of 0.44 eV, against a bar of 0.40 and 0.38 for predicting no change", "work of separation": "an error in a change of 1.04 J/m², against a bar of 0.45 and 0.54 for predicting no change"}}, "warnings": ["Under this face, CdZnTe₂'s ordered cell has planes with unlike shares of Cd and Zn, where a random alloy's are alike. So its bare levels and the values belong to this ordering and ending, and needn't be the alloy's.", "Under this face, TiAlN₂'s ordered cell has planes with unlike shares of Al and Ti, where a random alloy's are alike. So its bare levels and the values belong to this ordering and ending, and needn't be the alloy's.", "CdZnTe₂ is a small ordered cell, which stands for a crystal whose mixed atoms are usually disordered. Its gap and band edges may differ from a random one's by a few tenths of an eV.", "TiAlN₂ is a small ordered cell, which stands for a crystal whose mixed atoms are usually disordered.", "Nothing tests how far the two crystals would react in time, or whether this interface could be grown. Other faces, endings or oxygen contents can give very different values."], "caution": "Some of these results are doubtful; see the notes after them.", "substrate": {"formula": "CdZnTe2", "space_group": "P-4m2", "lattice_lengths_A": [4.431, 4.431, 6.381], "face": "(001)", "cells_in_the_ending": 2, "outer_planes_before_relaxing": "Zn, Te₂ at 1.5 Å", "on_the_relaxed_bare_face": "each element's outermost atom lies at a depth of 0.0 Å for Zn, 0.0 Å for Te and 1.8 Å for Cd", "hse06_gap_eV": 1.53, "r2scan_rvv10_gap_without_spin_orbit_coupling_eV": 1.36, "spin_orbit_coupling_included": true, "bare_ionisation_energy_eV": 5.2, "bare_electron_affinity_eV": 3.67}, "film": {"formula": "TiAlN2", "space_group": "P4/mmm", "lattice_lengths_A": [2.923, 2.923, 4.207], "face": "(001)", "cells_in_the_ending": 1, "outer_planes_before_relaxing": "TiN, AlN at 2.1 Å", "on_the_relaxed_bare_face": "each element's outermost atom lies at a depth of 0.0 Å for N, 0.0 Å for Ti and 2.1 Å for Al", "note": "The lattice lengths are the unstrained crystal's, and the bare levels the strained film's.", "bare_work_function_eV": 1.68}, "fit": "9 cells of TiAlN₂(001) on 4 of CdZnTe₂(001), with [010] along [010], in 78.5 Å² and 172 atoms; the film is strained by +1.0% and +1.0% in the plane and −0.4% along its normal", "values": {"electron_barrier_eV": 0.33, "hole_barrier_eV": 1.19, "work_of_separation_J_per_m2": 0.88, "shortest_distance_across_A": 2.16, "interface_dipole_eV": -2.32}, "standard_errors": {}, "definitions": {"electron_barrier_eV": "The substrate's conduction edge less the Fermi level.", "hole_barrier_eV": "The Fermi level less the substrate's valence edge.", "work_of_separation_J_per_m2": "The energy to part the interface into two relaxed slabs, with the film still strained.", "shortest_distance_across_A": "The shortest distance between an atom of the substrate and one of the film.", "interface_dipole_eV": "How far joining raises the film's levels against the substrate's, from where a common vacuum level puts them."}, "search": ["the learned potential PET-MAD, with D3's dispersion, relaxed 32 placings of 2 pairs of endings, and has a work of separation of 0.86 J/m² for this one", "CdZnTe₂(001) is made neutral by a partly filled outer plane, and ends, before relaxing and in 2 cells of its face, in Zn, Te₂ at 1.5 Å", "TiAlN₂ ends, before relaxing and in one cell of its face, in TiN, AlN at 2.1 Å", "CdZnTe₂'s indices are on its ordered cell's axes, and its (001) is the (100) face of its parent zincblende", "TiAlN₂'s indices are on its ordered cell's axes, and its (001) is the (100) face of its parent rock salt"], "other_endings": ["in the same DFT with TiAlN₂ ending in AlN, TiN at 2.1 Å, which ranks 0.37 J/m² behind: electron barrier 0.37 eV, hole barrier 1.16 eV, dipole −1.38 eV and work of separation 0.52 J/m², with a bare work function of 2.65 eV for TiAlN₂ and N–Zn nearest across (its joined cell's furthest atom, of Zn, moved 0.89 Å; less sure, for a rearranged bare slab)"], "bonding": "shortest distance across 2.16 Å (N–Zn, the film's atom first); contacts within 1.17 times their covalent radii and 0.7 Å of both atoms' shortest: N–Zn 1.3 per nm² at 2.16 Å, Ti–Zn 5.1 per nm² at 2.64–3.08 Å, Ti–Te 5.1 per nm² at 2.96–3.15 Å", "structure": {"cell_A": [[0.0, 8.861, 0.0], [-8.861, 0.0, 0.0], [0.0, 0.0, 50.4]], "symbols": "Zn Te Te Cd Cd Te Te Zn Zn Te Te Cd Cd Te Te Zn Zn Te Te Cd Cd Te Te Zn Zn Te Te Cd Cd Te Te Zn Zn Te Te Cd Cd Te Te Zn Zn Te Te Cd Cd Te Te Zn Zn Te Te Cd Cd Te Te Zn Zn Te Te Cd Cd Te Te Zn Al N Ti N Al N Ti N Al N Ti N Al N Ti N Al N Ti N Al N Ti N Al N Ti N Al N Ti N Al N Ti N Al N Ti N Al N Ti N Al N Ti N Al N Ti N Al N Ti N Al N Ti N Al N Ti N Al N Ti N Al N Ti N Al N Ti N Al N Ti N Al N Ti N Al N Ti N Al N Ti N Al N Ti N Al N Ti N Al N Ti N Al N Ti N", "substrate_atoms": 64, "positions_from_the_learned_potential_A": [[-6.64, 2.22, 7.19], [-6.64, 4.67, 7.2], [-2.21, 4.21, 7.19], [-8.85, 8.86, 8.98], [-8.85, 4.43, 8.98], [-0.01, 6.64, 10.72], [-8.85, 2.21, 10.72], [-6.65, 2.22, 12.17], [-6.65, 6.65, 12.17], [-6.65, 4.43, 13.63], [-2.22, 4.43, 13.63], [0.0, 0.0, 15.36], [0.0, 4.43, 15.36], [0.0, 6.65, 17.09], [0.0, 2.22, 17.09], [-6.65, 2.22, 18.55], [-6.65, 6.65, 18.55], [-6.65, 4.43, 20.01], [-2.22, 4.43, 20.01], [0.0, 0.0, 21.74], [0.0, 4.43, 21.74], [0.0, 6.65, 23.47], [0.0, 2.22, 23.47], [-6.65, 2.22, 24.93], [-6.65, 6.65, 24.93], [-6.64, 4.44, 26.41], [-2.22, 4.42, 26.5], [-8.8, 0.06, 28.02], [-8.8, 4.36, 28.18], [-0.12, 6.75, 29.8], [-8.67, 2.11, 29.88], [-6.65, 6.29, 30.65], [-2.21, 6.65, 7.19], [-2.21, 0.24, 7.2], [-6.64, 8.64, 7.19], [-4.42, 4.43, 8.98], [-4.42, 8.86, 8.98], [-4.44, 2.21, 10.72], [-4.42, 6.64, 10.72], [-2.22, 6.65, 12.17], [-2.22, 2.22, 12.17], [-2.22, 0.0, 13.63], [-6.65, 0.0, 13.63], [-4.43, 4.43, 15.36], [-4.43, 0.0, 15.36], [-4.43, 2.22, 17.09], [-4.43, 6.65, 17.09], [-2.22, 6.65, 18.55], [-2.22, 2.22, 18.55], [-2.22, 0.0, 20.01], [-6.65, 0.0, 20.01], [-4.43, 4.43, 21.74], [-4.43, 0.0, 21.74], [-4.43, 2.22, 23.47], [-4.43, 6.65, 23.47], [-2.22, 6.65, 24.93], [-2.22, 2.22, 24.93], [-2.21, 8.86, 26.4], [-6.64, 8.86, 26.32], [-4.48, 4.34, 28.19], [-4.48, 0.05, 28.03], [-4.6, 2.09, 29.89], [-4.31, 6.74, 29.81], [-2.2, 3.47, 30.4], [-0.73, 3.08, 43.12], [-8.12, 4.55, 43.21], [-8.12, 4.55, 41.07], [-0.73, 3.07, 41.06], [-0.73, 3.07, 39.0], [-8.12, 4.55, 39.0], [-8.11, 4.55, 36.93], [-0.73, 3.07, 36.94], [-0.74, 3.07, 34.89], [-8.1, 4.57, 34.87], [-8.15, 4.52, 32.86], [-0.73, 3.09, 32.95], [-0.73, 6.03, 43.12], [-8.12, 7.51, 43.21], [-8.12, 7.5, 41.07], [-0.73, 6.03, 41.06], [-0.73, 6.03, 39.0], [-8.12, 7.5, 39.0], [-8.11, 7.51, 36.92], [-0.73, 6.03, 36.94], [-0.74, 6.03, 34.88], [-8.1, 7.51, 34.85], [-8.17, 7.53, 32.79], [-0.75, 6.01, 32.93], [-0.73, 0.12, 43.12], [-8.12, 1.6, 43.21], [-8.12, 1.6, 41.07], [-0.73, 0.12, 41.06], [-0.73, 0.12, 39.0], [-8.12, 1.6, 39.0], [-8.11, 1.59, 36.92], [-0.73, 0.12, 36.94], [-0.72, 0.13, 34.85], [-8.11, 1.59, 34.86], [-8.12, 1.61, 32.75], [-0.75, 0.12, 32.86], [-6.64, 3.08, 43.12], [-5.17, 4.55, 43.21], [-5.16, 4.55, 41.07], [-6.64, 3.07, 41.06], [-6.64, 3.07, 39.0], [-5.16, 4.55, 39.0], [-5.17, 4.55, 36.93], [-6.64, 3.07, 36.94], [-6.64, 3.06, 34.86], [-5.19, 4.57, 34.87], [-5.14, 4.51, 32.86], [-6.64, 3.09, 32.87], [-6.64, 6.03, 43.12], [-5.17, 7.51, 43.21], [-5.16, 7.5, 41.07], [-6.64, 6.03, 41.06], [-6.64, 6.03, 39.0], [-5.16, 7.5, 39.0], [-5.17, 7.51, 36.92], [-6.64, 6.03, 36.94], [-6.64, 6.04, 34.84], [-5.18, 7.51, 34.85], [-5.12, 7.53, 32.79], [-6.64, 6.02, 32.77], [-6.64, 0.12, 43.12], [-5.17, 1.6, 43.21], [-5.16, 1.6, 41.07], [-6.64, 0.12, 41.06], [-6.64, 0.12, 39.0], [-5.16, 1.6, 39.0], [-5.17, 1.59, 36.93], [-6.64, 0.12, 36.94], [-6.64, 0.13, 34.82], [-5.17, 1.59, 34.86], [-5.17, 1.61, 32.75], [-6.64, 0.12, 32.81], [-3.69, 3.08, 43.12], [-2.22, 4.55, 43.21], [-2.21, 4.55, 41.07], [-3.69, 3.07, 41.06], [-3.69, 3.07, 39.0], [-2.21, 4.55, 39.0], [-2.21, 4.55, 36.94], [-3.69, 3.07, 36.94], [-3.68, 3.07, 34.89], [-2.21, 4.54, 34.92], [-2.21, 4.57, 32.84], [-3.7, 3.09, 32.95], [-3.69, 6.03, 43.12], [-2.22, 7.51, 43.21], [-2.21, 7.5, 41.07], [-3.69, 6.03, 41.06], [-3.69, 6.03, 39.0], [-2.21, 7.5, 39.0], [-2.21, 7.51, 36.93], [-3.69, 6.03, 36.94], [-3.68, 6.03, 34.88], [-2.21, 7.52, 34.87], [-2.21, 7.5, 32.85], [-3.67, 6.01, 32.93], [-3.69, 0.12, 43.12], [-2.22, 1.6, 43.21], [-2.21, 1.6, 41.07], [-3.69, 0.12, 41.06], [-3.69, 0.12, 39.0], [-2.21, 1.6, 39.0], [-2.21, 1.59, 36.93], [-3.69, 0.12, 36.94], [-3.7, 0.13, 34.85], [-2.21, 1.59, 34.87], [-2.22, 1.61, 32.83], [-3.68, 0.12, 32.86]], "relaxed_positions_A": [[-6.64, 2.22, 7.19], [-6.64, 4.67, 7.2], [-2.21, 4.21, 7.19], [-8.85, 8.86, 8.98], [-8.85, 4.43, 8.98], [-0.01, 6.64, 10.72], [-8.85, 2.21, 10.72], [-6.65, 2.22, 12.17], [-6.65, 6.65, 12.17], [-6.65, 4.43, 13.63], [-2.22, 4.43, 13.63], [0.0, 0.0, 15.36], [0.0, 4.43, 15.36], [0.0, 6.65, 17.09], [0.0, 2.22, 17.09], [-6.65, 2.22, 18.55], [-6.65, 6.65, 18.55], [-6.65, 4.43, 20.01], [-2.22, 4.43, 20.01], [0.0, 0.0, 21.74], [0.0, 4.43, 21.74], [0.0, 6.65, 23.47], [0.0, 2.22, 23.47], [-6.65, 2.22, 24.93], [-6.65, 6.65, 24.93], [-6.64, 4.44, 26.4], [-2.22, 4.42, 26.47], [-8.82, 0.05, 28.05], [-8.8, 4.39, 28.19], [-0.16, 6.74, 29.82], [-8.69, 2.13, 29.88], [-6.65, 6.41, 30.63], [-2.21, 6.65, 7.19], [-2.21, 0.24, 7.2], [-6.64, 8.64, 7.19], [-4.42, 4.43, 8.98], [-4.42, 8.86, 8.98], [-4.44, 2.21, 10.72], [-4.42, 6.64, 10.72], [-2.22, 6.65, 12.17], [-2.22, 2.22, 12.17], [-2.22, 0.0, 13.63], [-6.65, 0.0, 13.63], [-4.43, 4.43, 15.36], [-4.43, 0.0, 15.36], [-4.43, 2.22, 17.09], [-4.43, 6.65, 17.09], [-2.22, 6.65, 18.55], [-2.22, 2.22, 18.55], [-2.22, 0.0, 20.01], [-6.65, 0.0, 20.01], [-4.43, 4.43, 21.74], [-4.43, 0.0, 21.74], [-4.43, 2.22, 23.47], [-4.43, 6.65, 23.47], [-2.22, 6.65, 24.93], [-2.22, 2.22, 24.93], [-2.21, 8.86, 26.39], [-6.64, 8.86, 26.32], [-4.49, 4.37, 28.19], [-4.47, 0.04, 28.05], [-4.57, 2.12, 29.88], [-4.27, 6.73, 29.82], [-2.2, 3.48, 30.38], [-0.74, 3.07, 43.16], [-8.12, 4.55, 43.25], [-8.12, 4.55, 41.11], [-0.74, 3.07, 41.1], [-0.74, 3.07, 39.04], [-8.12, 4.55, 39.04], [-8.11, 4.55, 36.95], [-0.73, 3.07, 36.97], [-0.74, 3.06, 34.9], [-8.09, 4.56, 34.88], [-8.14, 4.52, 32.83], [-0.73, 3.08, 32.95], [-0.74, 6.02, 43.16], [-8.12, 7.5, 43.25], [-8.12, 7.5, 41.11], [-0.74, 6.02, 41.1], [-0.74, 6.02, 39.04], [-8.12, 7.5, 39.04], [-8.11, 7.5, 36.95], [-0.73, 6.02, 36.96], [-0.74, 6.02, 34.89], [-8.1, 7.5, 34.86], [-8.16, 7.52, 32.76], [-0.75, 6.01, 32.93], [-0.74, 0.12, 43.16], [-8.12, 1.59, 43.25], [-8.12, 1.59, 41.11], [-0.74, 0.12, 41.1], [-0.74, 0.12, 39.04], [-8.12, 1.59, 39.04], [-8.11, 1.59, 36.95], [-0.73, 0.11, 36.97], [-0.72, 0.12, 34.86], [-8.11, 1.58, 34.87], [-8.13, 1.61, 32.74], [-0.75, 0.12, 32.85], [-6.64, 3.07, 43.16], [-5.17, 4.55, 43.25], [-5.17, 4.55, 41.11], [-6.64, 3.07, 41.1], [-6.64, 3.07, 39.04], [-5.17, 4.55, 39.04], [-5.17, 4.55, 36.95], [-6.64, 3.07, 36.97], [-6.64, 3.05, 34.87], [-5.19, 4.56, 34.88], [-5.14, 4.52, 32.83], [-6.64, 3.07, 32.87], [-6.64, 6.02, 43.16], [-5.17, 7.5, 43.25], [-5.17, 7.5, 41.11], [-6.64, 6.02, 41.1], [-6.64, 6.02, 39.04], [-5.17, 7.5, 39.04], [-5.17, 7.5, 36.95], [-6.64, 6.03, 36.97], [-6.64, 6.04, 34.85], [-5.19, 7.5, 34.86], [-5.12, 7.52, 32.76], [-6.64, 6.01, 32.76], [-6.64, 0.12, 43.16], [-5.17, 1.59, 43.25], [-5.17, 1.59, 41.11], [-6.64, 0.12, 41.1], [-6.64, 0.12, 39.04], [-5.17, 1.59, 39.04], [-5.17, 1.58, 36.95], [-6.64, 0.11, 36.97], [-6.64, 0.12, 34.83], [-5.17, 1.58, 34.87], [-5.15, 1.61, 32.74], [-6.64, 0.13, 32.81], [-3.69, 3.07, 43.16], [-2.22, 4.55, 43.25], [-2.21, 4.55, 41.11], [-3.69, 3.07, 41.1], [-3.69, 3.07, 39.04], [-2.21, 4.55, 39.04], [-2.21, 4.54, 36.96], [-3.69, 3.07, 36.97], [-3.68, 3.06, 34.9], [-2.21, 4.54, 34.92], [-2.21, 4.56, 32.79], [-3.7, 3.08, 32.95], [-3.69, 6.02, 43.16], [-2.22, 7.5, 43.25], [-2.21, 7.5, 41.11], [-3.69, 6.02, 41.1], [-3.69, 6.02, 39.04], [-2.21, 7.5, 39.04], [-2.21, 7.5, 36.95], [-3.69, 6.02, 36.96], [-3.69, 6.02, 34.89], [-2.21, 7.51, 34.88], [-2.21, 7.5, 32.84], [-3.68, 6.01, 32.93], [-3.69, 0.12, 43.16], [-2.22, 1.59, 43.25], [-2.21, 1.59, 41.11], [-3.69, 0.12, 41.1], [-3.69, 0.12, 39.04], [-2.21, 1.59, 39.04], [-2.21, 1.58, 36.95], [-3.69, 0.11, 36.97], [-3.7, 0.12, 34.86], [-2.21, 1.58, 34.88], [-2.21, 1.6, 32.81], [-3.68, 0.12, 32.85]], "largest_force_eV_per_A": 0.048}, "notes_on_the_results": {"known_limit": "Against measurements of liquid metals on crystals with a gap, this method's works of separation did worse than predicting no change. They are those of ideal, clean faces, and can be many times the measured ones, above all on diamond, SiC and nitrides. ", "warnings": ["CdZnTe₂'s bare levels, and so the dipole, are those of its partly filled plane, and may be far from a real surface's. So may the line-up, where the crystals hardly bond.", "The joined cell has rearranged, moving an atom of Zn in CdZnTe₂ by 1.6 Å, and another search could end elsewhere.", "Alone, the slab of CdZnTe₂ has rearranged, moving an atom of Zn by 1.4 Å. Its bare levels are that slab's, and the work is measured against it."]}, "run_times": ["structure search with the learned potential PET-MAD and D3 (172 atoms): 329 s on 16 vCPUs (AMD EPYC).", "r²SCAN+rVV10 potentials and edges of a bulk crystal in our DFT code (4 atoms): 5 s on 16 vCPUs (AMD EPYC).", "HSE06 band edges of a bulk crystal in our DFT code (4 atoms): 8 s on 16 vCPUs (AMD EPYC).", "r²SCAN+rVV10 relaxation of a slab in our DFT code, 5 runs (64 to 172 atoms): 80 to 870 s each on 16 vCPUs (Intel Xeon).", "r²SCAN+rVV10 single point of a slab in our DFT code, 5 runs (64 to 172 atoms): 56 to 672 s each on 16 vCPUs (Intel Xeon)."]}